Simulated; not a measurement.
{"property": "ideal shear strength", "host": "Si2N2O", "host_structure": "sinoite", "load": "shear on (0 0 1) along [0 1 0]", "series": ["Ideal strengths of sinoite Si2N2O", "The ideal strength of sinoite crystals in shear on (0 0 1) along [0 1 0]"], "definition": "The crystal's (0 0 1) planes, whose normal is z, are sheared evenly towards [0 1 0], which is x, with its atoms and the other five stresses relaxed. The ideal strength is the first peak of the true stress against the engineering strain, along a path that keeps the cell's periodicity and the symmetry that the load leaves. It is an upper bound for a crystal with no defects, and real ones usually fail far below it.", "method": "r²SCAN, PBEsol and RPBE each relaxed the crystal and followed its own path, in VASP 6.6.1 (a patched build), in a cell of 10 atoms with 192 k-points and Gaussian smearing of 0.07 eV. All values are from plane waves to 600 eV and the PAW datasets Si, N_GW_new and O_GW_new. Stresses were corrected for the basis's Pulay stress. An optimiser of ours relaxed whatever the load's symmetry leaves free, until what was left should change the stress by about 1% or 0.02 GPa, though a point, even the peak, can be some 6% high where the crystal is about to give way. The highest point was then nudged, within that symmetry, and relaxed again more tightly. A fall of under 2% or 0.03 GPa isn't counted as a peak. The peak is the highest calculated point, so its strain can be off by half a step, and its stress can be about 2% low. HSE06 is a single point at r²SCAN's peak, on 32 k-points. Its stress is the slope of its energy along that path, with r²SCAN's change to the finer mesh added, so it only estimates its own peak. The runs had no spin. r²SCAN's path was tested near its highest stress, and further back if it was unstable there. The test took the phonons by finite displacements (Phonopy), at the 2 wavevectors of a supercell of 20 atoms with 27 k-points, and long waves in every direction from the elastic constants under that stress. It misses instabilities at other wavevectors, and any that has healed by that strain. Wavevectors are in the conventional cell's reciprocal vectors. Gaps are those on the k-mesh. There is no spin–orbit coupling, zero-point motion or temperature.", "known_errors": "On the cases calculated so far, the main method missed its check against published measurements, most of them taken from abstracts or at second hand: a crystal's lowest limit in shear differed from the stress at an indenter's first pop-in by 38% (1.9 GPa) at the median of 22 crystals, and was the higher in 12, and the order was right in 83% of the pairs whose measurements differ by over 30%. In a sample of cases, a finer k-mesh with less smearing moved most peaks by under 1%, but several metals' by up to 7%. Where a curve pauses, the mesh can also decide whether that pause counts as the first peak, and so change the value severalfold. Single points in a second code, our DFT code, on the same structures gave most peak stresses within 2%, and all over 1 GPa within 6%. Where PBEsol's peak was estimated in the same way as HSE06's, as a test, it missed that functional's own by 1% at the median, but by over 10% in a few cases.", "peak_stress_GPa": {"r2SCAN": 24.7, "PBEsol": 21.0, "RPBE": 21.4, "HSE06": 24.0}, "agreement": "The methods span 3.7 GPa, or 16% of their mean size.", "strain_at_the_peak_percent": {"r2SCAN": 22.8, "PBEsol": 21.0, "RPBE": 21.9}, "how_the_path_ends": {"r2SCAN, PBEsol and RPBE": "The stress passes through a smooth peak."}, "earlier_instability": "In r²SCAN no tested phonon or long wave is clearly unstable at a strain of 21.0%, where the stress is 98% of its highest.", "peak_stress_over_modulus_under_this_load_r2SCAN": 0.169, "unstrained_crystal": {"space_group": "Cmc2_1 (36)", "conventional_cell_to_which_the_indices_refer": {"r2SCAN": {"a_ang": 8.882, "b_ang": 5.498, "c_ang": 4.854}, "PBEsol": {"a_ang": 8.926, "b_ang": 5.519, "c_ang": 4.867}, "RPBE": {"a_ang": 9.003, "b_ang": 5.574, "c_ang": 4.921}}, "modulus_under_this_load_from_the_elastic_constants_r2SCAN_GPa": 146, "the_same_from_a_parabola_through_the_path's_first_three_points_r2SCAN_GPa": 146, "structure_r2SCAN": {"cell_ang": [[-2.749, -4.441, 0.0], [2.749, -4.441, 0.0], [0.0, 0.0, 4.854]], "atoms_ang": ["Si 0.829 -1.570 1.367", "Si -0.829 -7.312 3.794", "Si -0.829 -1.570 3.794", "Si 0.829 -7.312 1.367", "N 0.683 -1.937 3.041", "N -0.683 -6.945 0.614", "N -0.683 -1.937 0.614", "N 0.683 -6.945 3.041", "O -1.585 -4.441 1.114", "O 1.585 -4.441 3.541"]}}, "path_r2SCAN": {"columns": ["strain_percent", "stress_GPa", "energy_meV_per_atom", "volume_change_percent", "strain_along_z_percent", "the_Si–N_bond_that_stretches_most_ang", "gap_eV"], "rows": ["0.0 | 0.0 | 0.0 | 0.0 | 0.0 | 1.723 | 5.64", "1.4 | 2.04 | 1.1 | 0.0 | 0.0 | 1.727 | 5.64", "3.5 | 5.07 | 6.6 | -0.1 | 0.1 | 1.733 | 5.61", "7.0 | 9.94 | 26.2 | -0.2 | 0.3 | 1.744 | 5.52", "10.5 | 14.5 | 58.1 | -0.5 | 0.6 | 1.755 | 5.22", "14.0 | 18.5 | 101.7 | -1.0 | 1.0 | 1.767 | 4.74", "17.5 | 21.9 | 155.3 | -1.6 | 1.4 | 1.78 | 4.29", "21.0 | 24.3 | 216.6 | -2.2 | 1.9 | 1.792 | 3.84", "22.8 | 24.7 | 248.9 | -2.3 | 2.2 | 1.798 | 3.62", "23.2 | 24.6 | 257.2 | -2.3 | 2.3 | 1.799 | 3.56", "23.6 | 24.4 | 265.1 | -2.3 | 2.4 | 1.8 | 3.52", "24.1 | 24.1 | 273.0 | -2.2 | 2.5 | 1.802 | 3.48", "24.5 | 7.04 | 268.7 | -3.3 | 1.8 | 1.773 | 4.26"]}, "tests_of_stability_r2SCAN": {"columns": ["strain_percent", "lowest_phonon", "stiffness_of_the_softest_long_wave_GPa"], "rows": ["21.0 | 4.74 THz at q = (1, 0, 0.5) | 33.0"]}, "path_PBEsol_strain_percent_and_stress_GPa": "0.0 0.0; 1.4 1.85; 3.5 4.59; 7.0 8.98; 10.5 13.0; 14.0 16.6; 17.5 19.4; 21.0 21.0; 21.9 20.9; 22.3 20.9; 22.8 20.2; 24.5 6.41", "path_RPBE_strain_percent_and_stress_GPa": "0.0 0.0; 1.4 1.83; 3.5 4.55; 7.0 8.93; 10.5 13.0; 14.0 16.5; 17.5 19.5; 21.0 21.2; 21.9 21.4; 22.8 21.3; 23.6 20.8; 24.5 5.83", "at_the_highest_stress_r2SCAN": {"space_group": "Cm (8)", "stresses_xx_yy_zz_yz_xz_xy_GPa_tension_positive": [0.03, 0.02, 0.02, 0.0, 24.7, 0.0], "bonds_in_the_cell_with_their_lengths_unstrained_and_here_ang": ["2 Si–N: 1.72 to 1.80", "2 Si–N: 1.72 to 1.77", "2 Si–N: 1.73 to 1.78", "2 Si–O: 1.63 to 1.64", "2 Si–N: 1.72 to 1.73", "2 Si–O: 1.63 to 1.61", "2 Si–N: 1.73 to 1.69", "2 Si–N: 1.72 to 1.68"], "structure": {"cell_ang": [[-2.617, -4.461, 0.0], [2.617, -4.461, 0.0], [1.104, 0.0, 4.96]], "atoms_ang": ["Si 1.128 -1.555 1.378", "Si -0.024 -7.357 3.937", "Si -0.024 -1.565 3.937", "Si 1.128 -7.367 1.378", "N 1.378 -1.911 3.050", "N -0.413 -7.022 0.564", "N -0.413 -1.900 0.564", "N 1.378 -7.011 3.050", "O -1.188 -4.461 1.094", "O 2.119 -4.461 3.825"]}}, "gaps_there_on_HSE06's_mesh_eV": {"HSE06": 4.43, "r2SCAN": 3.62}, "run_times": ["r²SCAN relaxation of the crystal, in VASP (10 atoms): 195 s on 32 vCPUs (AMD EPYC).", "r²SCAN relaxations along the path, in VASP, 2 runs (10 atoms): 500 to 1,265 s each on 32 vCPUs (AMD EPYC, Intel Xeon).", "HSE06 single point at the peak, in VASP (10 atoms): 200 s on 32 vCPUs (AMD EPYC).", "r²SCAN single point at the peak, in VASP (10 atoms): 16 s on 32 vCPUs (AMD EPYC).", "r²SCAN phonons and stiffness of the unstrained crystal, in VASP (20 atoms): 1,104 s on 32 vCPUs (AMD EPYC).", "r²SCAN phonons and stiffness of the strained crystal, in VASP (20 atoms): 1,686 s on 32 vCPUs (AMD EPYC).", "PBEsol relaxation of the crystal, in VASP (10 atoms): 74 s on 32 vCPUs (AMD EPYC).", "PBEsol relaxations along the path, in VASP (10 atoms): 838 s on 32 vCPUs (AMD EPYC).", "RPBE relaxation of the crystal, in VASP (10 atoms): 69 s on 32 vCPUs (AMD EPYC).", "RPBE relaxations along the path, in VASP (10 atoms): 776 s on 32 vCPUs (Intel Xeon)."]}